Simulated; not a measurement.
{"formula": "LaHfO2N", "space_group": "I2_12_12_1", "property": "infrared spectrum", "method": {"name": "r²SCAN, from the harmonic vibrations at Γ and the Born charges", "program": "dft", "known_error": "In our tests of r²SCAN on 200 measured infrared and Raman lines of 41 crystals, half of the frequencies were within 1.6% and nine in ten within 7%, soft ones worst, but no intensity was compared with a measurement."}, "notes": ["By symmetry, the optical modes are 5A, seen in Raman spectra alone; and 7B1 + 8B2 + 7B3, seen in both Raman and infrared spectra.", "Only a few kinds of bond are examined in naming a mode's motion, so it may also stretch others.", "The lines are at their harmonic, transverse frequencies. Stability away from Γ wasn't calculated. Intensities are areas, averaged over directions and for a mole of the formula as it's written. A relative one has the largest as 100, and is null where symmetry forbids the line. Brackets give the direction of the field that is absorbed. Only the main shares of the kinetic energy are given.", "The values leave out spin–orbit coupling.", "The remaining notes are on the crystal's structure and ground state.", "The gap in r²SCAN is typically 20 to 30% too narrow, by our tests."], "values": {"infrared_active_lines": 22, "strongest_line_cm-1": 258, "its_intensity_km_per_mol": 2081, "total_intensity_km_per_mol": 7556, "highest_polar_longitudinal_frequency_cm-1": 859, "lines": [{"frequency_cm-1": 91, "symmetry": "B2 (∥ b)", "relative_intensity": 16, "raman_active": true, "kinetic_energy": "La 50%, O 35%"}, {"frequency_cm-1": 97, "symmetry": "B1 (∥ c)", "relative_intensity": 0, "raman_active": true, "kinetic_energy": "La 78%, O 20%"}, {"frequency_cm-1": 124, "symmetry": "B3 (∥ a)", "relative_intensity": 1, "raman_active": true, "kinetic_energy": "O 69%, N 29%"}, {"frequency_cm-1": 126, "symmetry": "B2 (∥ b)", "relative_intensity": 1, "raman_active": true, "kinetic_energy": "La 96%"}, {"frequency_cm-1": 128, "symmetry": "B1 (∥ c)", "relative_intensity": 7, "raman_active": true, "kinetic_energy": "La 51%, Hf 37%"}, {"frequency_cm-1": 153, "symmetry": "A", "relative_intensity": null, "raman_active": true, "kinetic_energy": "La 99%"}, {"frequency_cm-1": 156, "symmetry": "B3 (∥ a)", "relative_intensity": 0, "raman_active": true, "kinetic_energy": "La 52%, Hf 48%"}, {"frequency_cm-1": 172, "symmetry": "B1 (∥ c)", "relative_intensity": 0, "raman_active": true, "kinetic_energy": "O 64%, La 24%"}, {"frequency_cm-1": 194, "symmetry": "B2 (∥ b)", "relative_intensity": 7, "raman_active": true, "kinetic_energy": "O 58%, Hf 26%"}, {"frequency_cm-1": 195, "symmetry": "B1 (∥ c)", "relative_intensity": 37, "raman_active": true, "kinetic_energy": "Hf 55%, O 23%, N 17%"}, {"frequency_cm-1": 196, "symmetry": "B3 (∥ a)", "relative_intensity": 8, "raman_active": true, "kinetic_energy": "Hf 87%"}, {"frequency_cm-1": 206, "symmetry": "A", "relative_intensity": null, "raman_active": true, "kinetic_energy": "Hf 99%"}, {"frequency_cm-1": 241, "symmetry": "B1 (∥ c)", "relative_intensity": 40, "raman_active": true, "kinetic_energy": "Hf 52%, O 29%, N 16%"}, {"frequency_cm-1": 246, "symmetry": "B2 (∥ b)", "relative_intensity": 55, "raman_active": true, "kinetic_energy": "O 62%, N 28%"}, {"frequency_cm-1": 254, "symmetry": "A", "relative_intensity": null, "raman_active": true, "kinetic_energy": "O 77%, N 22%"}, {"frequency_cm-1": 258, "symmetry": "B3 (∥ a)", "relative_intensity": 100, "raman_active": true, "kinetic_energy": "O 52%, N 30%, Hf 15%"}, {"frequency_cm-1": 357, "symmetry": "A", "relative_intensity": null, "raman_active": true, "kinetic_energy": "O 73%, N 27%"}, {"frequency_cm-1": 392, "symmetry": "B3 (∥ a)", "relative_intensity": 0, "raman_active": true, "kinetic_energy": "O 73%, N 27%"}, {"frequency_cm-1": 402, "symmetry": "B1 (∥ c)", "relative_intensity": 7, "raman_active": true, "kinetic_energy": "O 60%, N 38%"}, {"frequency_cm-1": 425, "symmetry": "B2 (∥ b)", "relative_intensity": 11, "raman_active": true, "kinetic_energy": "O 51%, N 48%"}, {"frequency_cm-1": 457, "symmetry": "A", "relative_intensity": null, "raman_active": true, "kinetic_energy": "N 51%, O 49%"}, {"frequency_cm-1": 491, "symmetry": "B2 (∥ b)", "relative_intensity": 11, "raman_active": true, "kinetic_energy": "O 72%, N 28%", "motion": "stretches Hf–O"}, {"frequency_cm-1": 502, "symmetry": "B3 (∥ a)", "relative_intensity": 1, "raman_active": true, "kinetic_energy": "O 89%", "motion": "stretches Hf–O"}, {"frequency_cm-1": 506, "symmetry": "B1 (∥ c)", "relative_intensity": 12, "raman_active": true, "kinetic_energy": "O 83%, N 16%", "motion": "stretches Hf–O"}, {"frequency_cm-1": 573, "symmetry": "B2 (∥ b)", "relative_intensity": 8, "raman_active": true, "kinetic_energy": "O 85%", "motion": "stretches Hf–O"}, {"frequency_cm-1": 662, "symmetry": "B3 (∥ a)", "relative_intensity": 32, "raman_active": true, "kinetic_energy": "N 95%", "motion": "stretches Hf–N"}, {"frequency_cm-1": 839, "symmetry": "B2 (∥ b)", "relative_intensity": 7, "raman_active": true, "kinetic_energy": "N 74%, O 25%", "motion": "stretches Hf–N"}]}, "structure": {"cell": {"a": 5.856, "b": 5.864, "c": 8.102}, "sites": [["La", "4a", 0.2302, 0, 0.25], ["Hf", "4b", 0.25, 0.5156, 0], ["O", "4a", 0.6464, 0, 0.25], ["O", "4c", 0, 0.25, 0.055], ["N", "4c", 0, 0.25, 0.4389]], "relaxed_in": "r²SCAN", "starting_structure": "a guess, made by putting other elements into another crystal's structure, and relaxing or resizing it with learned potentials"}, "ground_state": {"method": "r²SCAN", "program": "dft", "energy_above_hull_meV_per_atom": 4, "magnetic_order": "none"}, "notes_on_the_results": {"notes": ["The Born charges, as means over directions and each element's atoms, are 4.20 for La, 5.50 for Hf, −2.97 for O and −3.76 for N. A line's dipole needn't follow from the mean Born charges, since their principal values run from −4.18 to −1.88 for O and from −5.21 to −2.91 for N."]}, "run_times": {"this_property": ["r²SCAN DFPT Γ-point phonons, permittivity and Born charges with their ground state (10 atoms, 4×4×4 k-mesh, further k-points of its own for the field's response): 39 s on 16 vCPUs (Intel Xeon)."]}}